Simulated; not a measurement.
{"formula": "Na2PdTe2", "space_group": "Cmc2_1", "property": "Bader charges", "method": {"name": "r²SCAN+rVV10, with Bader's analysis of the density", "program": "our DFT code", "known_error": "In our tests on over 100 crystals, our DFT code's and VASP's mean charges of an element differed by 0.01 e in the median, and by about 0.3 e at most, in perchlorates, where our DFT code's match a calculation with all the electrons."}, "notes": ["A Bader charge is not an oxidation state: in a salt it's usually smaller, and in an alloy it also counts how the atoms share the space.", "Our own script averages the atoms' charges, and gives any maximum of the density on a bond between two like atoms of a non-metal or metalloid to those atoms.", "The values leave out spin–orbit coupling.", "The remaining notes are on the crystal's structure and ground state.", "Without spin–orbit coupling, a narrow gap in r²SCAN+rVV10 of a compound of Sb, Te, Hg or Tl can be too wide as well as too narrow."], "structure": {"cell": {"a": 3.951, "b": 11.342, "c": 11.978}, "sites": [["Na", "4a", 0, 0.0579, 0], ["Na", "4a", 0, 0.3259, 0.234], ["Pd", "4a", 0, 0.3617, 0.8844], ["Te", "4a", 0, 0.0513, 0.2619], ["Te", "4a", 0, 0.225, 0.5071]], "relaxed_in": "r²SCAN+rVV10", "starting_structure": "a guess, made by putting other elements into another crystal's structure, and relaxing or resizing it with learned potentials"}, "values": {"mean_charges_e": {"Na": 0.84, "Pd": -0.29, "Te": -0.7}, "mean_basin_volumes_Å3": {"Na": 10.3, "Pd": 25.7, "Te": 43.9}}, "ground_state": {"method": "r²SCAN+rVV10", "program": "our DFT code", "energy_above_hull_meV_per_atom": 29, "magnetic_order": "none"}, "notes_on_the_results": {"notes": ["The remaining notes are on the crystal's structure and ground state.", "An estimate puts this formula's other structure higher. It rests on a stored DFT result in VASP's r²SCAN+rVV10, shifted by a fit to the scale of our DFT code's r²SCAN+rVV10. Only the shift depends on a structure that a learned potential relaxed."]}, "run_times": {"this_property": ["Our DFT code, r²SCAN+rVV10 single point with Bader charges (10 atoms, 180 k-points): 28 s on 4 vCPUs (AMD EPYC)."]}}